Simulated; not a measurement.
{"reaction": "MoCl3I2 + HI → MoCl2I3 + HCl", "what": "Protolysis in the gas: the I of HI takes the place of Cl on Mo, and that leaves with its H.", "about": "One reaction of two uncharged molecules in the gas. The first is a precursor for atomic layer or chemical vapour deposition, a fragment of one or the product of its earlier exchanges, and the other a co-reactant, etchant, by-product or radical that it may meet. Such reactions run where doses overlap, and are only analogues of those on a surface. The reaction was listed by rule, so the same pair may react faster in another way, and its molecules may never have been made. Each is taken as a monomer, though some, such as BH3 and many of Al's, dimerise. Formulas show which atoms are joined, and no multiple bonds.", "method": {"program": "PySCF 2.15.1, in Gaussian basis sets with density fitting. Elements beyond Kr have scalar-relativistic core potentials, and lighter ones no relativity.", "search": "The learned potential OrbMol-v2 searched each molecule's shapes, conformers and spins. It sought the path from random guesses with the bonds half made, and by drawing the free molecules together, and followed each saddle down on both sides. Isomers of one complex are taken to interconvert freely.", "structures": "The lowest few forms of each molecule and the lowest path's saddles were relaxed in ωB97X-D3(BJ), in def2-TZVP with def2-SVP on C and H. So were that path's intermediates, and the reactants' complex and the deepest one where the potential binds them by over 34 kJ/mol, in one whole spin. That functional also gave the harmonic vibrations (by finite differences), the dipoles, the Mayer bond orders and the Hirshfeld charges, whose free atoms are spherical, spin-restricted Hartree–Fock ones.", "energies": "Single points on those structures in def2-TZVPD, with no counterpoise correction. ωB97M-V is the main method, and each molecule has the spin that is lowest in it. Open shells are unrestricted, and so is a singlet saddle, pair's complex or molecule with a partly filled d shell, where ωB97X-D3(BJ) finds that lower. Those states were tested for stability only in that functional, from which the others start. The d⁰ molecules of Cr, Ru and Os were tested too, unless a doubt says otherwise, but are taken as open shells only where all four functionals prefer that by 8 kJ/mol or more, since exact exchange favours it. Other singlet molecules are restricted and untested. r²SCAN has no exact exchange, and usually puts barriers too low. Spin–orbit coupling is left out, but for the levels of free O, OH and halogen atoms, which are from separate first-order PBE0 runs in our DFT code.", "CCSD(T)": "On restricted Hartree–Fock orbitals with a frozen core, in def2-TZVPP, plus MP2's change on going to def2-QZVPP. It isn't extrapolated to a complete basis. Transition metals' outer s and p shells, and the d shells of Ga to Br and In to I, are correlated in these valence bases with no counterpoise correction, which overbinds their saddles and complexes (by up to 26 kJ/mol, or 39%, in a few tests in MP2).", "thermal_terms": "Ideal gases at 1 bar, of rigid rotors with unscaled harmonic vibrations, each in one conformer. The entropy of modes under about 100 cm⁻¹ is damped by Grimme's formula. All the methods share these terms.", "rates": "Transition-state theory from the free reactants over each saddle, with Eckart's tunnelling. That is in series with their meeting, as hard spheres 5 Å across, and with the products' parting, by detailed balance with such a meeting (or for a single product, with its falling apart at kT/h). They're forward rates, in the limit of high pressure, with any complex in a steady state. An error of 10 kJ/mol changes one eightfold at 300 °C. The shared entropies' error can be tenfold too, and isn't in the spread."}, "known_errors": ["Against measurements on small molecules, ωB97M-V missed three of our five marks. Its reaction enthalpies are off by 7 kJ/mol on average (8%) in 27 cases with no transition metal, which passed, and by 20 (24%) in 14 with one, which missed. Its 16 rates of abstraction are off threefold on average, which passed. Its 12 other rates are off twentyfold, and their changes between like cases by 106%, which missed. The worst are its only two of transition metals: Ti(NMe2)4 with NH3 is ten million times too slow, for no known reason, and Fe(CO)4 with H2, which changes spin, 20,000 times too fast. Its 20 activation energies are off by 7 kJ/mol (42%), which missed. In that order CCSD(T), which lacks that Ti case, is off by 6%, 16%, elevenfold, eightfold and 21%. Four more cases have no calculated rate. Nearly all the rates are of silanes and germanes, and none is of Mo, W, Ru, Rh or Ir, nor of an exchange between centres, a silylation, an addition to an oxo or a transfer of O.", "In 47 random cases with a rate, most of them small, a separate search from other random starts gave one over ten times higher in 1 (2%), by 300,000 times, and over ten times lower in 2.", "DFT refines only the potential's lowest saddle for a stage, unless that fails. "], "molecules": {"MoCl3I2": {"spin": "doublet", "reacting_bonds": ["Mo–Cl 2.27 Å, order 1.16"], "charges_e": ["Mo +0.52"], "dipole_D": 0.52, "symmetry_number": 2}, "HI": {"spin": "singlet", "reacting_bonds": ["H–I 1.61 Å, order 0.99"], "dipole_D": 0.51, "symmetry_number": 1}, "MoCl2I3": {"spin": "doublet", "reacting_bonds": ["Mo–I 2.59 Å, order 1.27"], "charges_e": ["Mo +0.47"], "dipole_D": 1.21, "symmetry_number": 1}, "HCl": {"spin": "singlet", "reacting_bonds": ["H–Cl 1.28 Å, order 0.99"], "dipole_D": 1.26, "symmetry_number": 1}}, "reaction_enthalpy_at_298_K_kJ_mol": {"ωB97M-V": -0.4, "PW6B95-D3(BJ)": -8.6, "PBE0-D3(BJ)": -8.0, "r²SCAN-D4": 1.7, "CCSD(T)": -13.4, "range": "15.1 kJ/mol, of values near zero", "signs": "too near zero to tell"}, "of_which_zero_point_kJ_mol": 2.0, "reaction_entropy_at_298_K_J_mol_K": 2.4, "ωB97M-V_reaction_free_energy_at_1_bar_kJ_mol": {"100 °C": -1.1, "200 °C": -1.0, "300 °C": -0.8, "400 °C": -0.6}, "paths": [{"whole_spin": "doublet", "tries": 192, "path": "The lowest found. A lower one may exist.", "stages": [{"saddle_between": "the reactants' complex and the products' complex, by descents in DFT", "imaginary_mode_cm-1": "559i", "enthalpy_over_the_free_reactants_at_298_K_kJ_mol": {"ωB97M-V": 35.1, "PW6B95-D3(BJ)": 14.1, "PBE0-D3(BJ)": 9.6, "r²SCAN-D4": 10.2, "range": "25.5 kJ/mol, 148% of their mean size", "signs": "agree"}, "of_which_zero_point_kJ_mol": -2.1, "entropy_at_298_K_J_mol_K": -155.6, "parting": ["Mo–Cl 2.50 Å, order 0.71", "H–I 1.78 Å, order 0.61"], "forming": ["Mo–I 2.91 Å, order 0.62", "H–Cl 1.71 Å, order 0.30"], "charge_on_the_first_reactants_atoms_e": -0.04, "spin_on_them": 0.99, "structure_Å": "Mo 0.00 0.00 0.00; Cl -2.11 0.29 -0.70; Cl 2.13 -0.69 0.07; Cl -0.51 -2.43 -0.31; I 0.59 2.49 -0.08; I -0.48 -0.10 2.50; I 0.42 -0.44 -2.85; H -0.09 -1.83 -1.86"}]}], "rates": {"°C": [100, 200, 300, 400], "log10_rate_constant_cm3_per_molecule_and_s": {"ωB97M-V": [-19.4, -18.3, -17.5, -16.9], "PW6B95-D3(BJ)": [-16.5, -15.9, -15.6, -15.3], "PBE0-D3(BJ)": [-15.8, -15.4, -15.1, -14.9], "r²SCAN-D4": [-15.9, -15.5, -15.2, -14.9], "range": [3.6, 2.9, 2.4, 2.0]}, "ωB97M-V_log10_chance_per_collision": [-9.8, -8.6, -7.9, -7.4], "ωB97M-V_limited_at_300_°C_by": "a saddle", "ωB97M-V_tunnelling_factor_at_the_highest_saddle": [1.2, 1.1, 1.1, 1.1]}, "run_times": ["search over shapes, conformers and spins, with the learned potential OrbMol-v2, 4 runs (2 to 6 atoms): 7 to 24 s each on 4 vCPUs (AMD EPYC, Intel Xeon).", "ωB97X-D3(BJ) relaxations and vibrations, and single points in four functionals, in PySCF, 2 runs (6 atoms): 7,780 to 8,875 s each on 16 vCPUs (AMD EPYC).", "ωB97X-D3(BJ) relaxations and vibrations, and single points in four functionals, in PySCF, 2 runs (2 atoms): 8 to 11 s each on 4 vCPUs (AMD EPYC).", "search for a reaction's path, with the learned potential OrbMol-v2, 2 runs (8 atoms): 119 to 219 s each on 16 vCPUs (AMD EPYC).", "ωB97X-D3(BJ) saddle search and vibrations, and single points in four functionals, in PySCF (8 atoms): 4,836 s on 16 vCPUs (AMD EPYC).", "CCSD(T) in a triple-zeta basis, and MP2 in that and a quadruple-zeta one, in PySCF, 2 runs (6 atoms): 12,313 to 12,451 s each on 32 vCPUs (AMD EPYC).", "CCSD(T) in a triple-zeta basis, and MP2 in that and a quadruple-zeta one, in PySCF, 2 runs (2 atoms): 4 to 5 s each on 4 vCPUs (AMD EPYC)."]}